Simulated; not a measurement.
{"formula": "Sc2Ni3Pt3", "space_group": "Pmmm", "property": "magnetocrystalline anisotropy and orbital moments", "method": {"name": "r²SCAN with spin–orbit coupling, in the projected form, by second variation, summed by tetrahedra", "program": "dft", "known_error": "On 20 ferromagnetic metals in our tests, given their measured structures and orders, it had the measured easy direction for 16 and the anisotropy constant within a factor of two for 10, but another order can reverse its sign. r²SCAN has no unique form for spins that can tilt. On 60 random magnets with small cells, in the DFT code but with smearing, older PAW data and coarser k-meshes, the spin–orbit part in its multicollinear form, which we trust less, differed from the projected form's by a median of 21%, and had the other sign for 6. In the projected form, second variation came within 10% of self-consistent runs for 56 of the 58 of those that had both."}, "notes": ["With so heavy an element, second variation can be a third off a self-consistent result.", "The anisotropy is for 0 K, and includes the dipolar energy. We haven't tested the orbital moments against measurements.", "An element's sites are numbered as they come in the structure.", "The remaining notes are on the crystal's structure and ground state.", "r²SCAN can give a metal moments that are too large, or that the real one lacks, and can choose the wrong order."], "caution": "The crystal's structure or ground state is in some doubt; see the notes after the results.", "values": {"anisotropy_constant_MJ_per_m3": 0.6, "anisotropy_energy_meV_per_magnetic_atom": 0.14, "easy_axis": "a", "hard_axis": "c", "direction_is_clear_of_the_k_point_error": true, "spin_magnetisation_T": 0.13, "orbital_moments_μB": {"spins along a": {"Ni1": 0.004, "Ni2": 0.03, "Ni3": 0.019, "Pt1": 0.028, "Pt2": 0.033}, "spins along b": {"Ni1": 0.024, "Ni2": 0.004, "Ni3": 0.006, "Pt1": 0.027, "Pt2": 0.037}}}, "structure": {"cell": {"a": 3.802, "b": 3.875, "c": 7.709}, "sites": [["Sc", "2q", 0, 0, 0.2445], ["Ni", "1b", 0.5, 0, 0], ["Ni", "1e", 0, 0.5, 0], ["Ni", "1g", 0, 0.5, 0.5], ["Pt", "1d", 0.5, 0, 0.5], ["Pt", "2t", 0.5, 0.5, 0.2389]], "relaxed_in": "r²SCAN", "starting_structure": "a guess, made by putting other elements into another crystal's structure, and relaxing or resizing it with learned potentials"}, "ground_state": {"method": "r²SCAN", "program": "dft", "energy_above_hull_meV_per_atom": 2, "magnetic_order": "ferromagnetic"}, "notes_on_the_results": {"notes": ["Spin–orbit coupling is added to the collinear state by second variation. In r²SCAN the spin moments within atomic spheres are Sc −0.08, Ni1 0.47, Ni2 0.49, Ni3 0.53, Pt1 0.10, Pt2 0.10 μB.", "The easiest direction is a. Spins along b cost 0.143 meV per magnetic atom more, and along c, the hardest, 0.246. The barrier between the first two is K = 0.60 MJ/m³, to within about 0.06 from the k-points and how they are summed.", "In meV per magnetic atom, the energy along b less that along a is made of +0.112 from spin–orbit coupling in second variation with smearing, +0.030 from removing the smearing and +0.000 from the dipolar fields between the atoms (without a sample's shape). Half the change in each element's spin–orbit energy is Sc −0.005, Ni +0.060, Pt +0.025. That splits what two elements cause together equally between them, and would add up to the first part if second order were exact.", "Orbital moments are means over a site's atoms, projected on orthogonalised (Löwdin) atomic orbitals, in second variation, and positive where parallel to the atom's spin.", "The anisotropy field 2|K|/M would be 11.3 T and the hardness 6.47, but no field, magnetic hardness or energy product is given as a value where μ₀M is under 0.2 T.", "The dipolar part is summed over the spin density of the run without spin–orbit coupling. It leaves out each atom's field on itself, taking an atom to be all the points that lie nearest to it.", "In its projected form, r²SCAN sees the spin density only along the direction that is being tested, so a tilt of the spins away from that direction has no exchange field.", "The finest k-mesh has 13,230 points. The directions' energies are summed on it by tetrahedra, which have no smearing but converge more slowly with the k-mesh. The density, the spin and orbital moments and the elements' shares have a Gaussian smearing of 0.1 eV. The PAW data and the cutoff, of 627 eV, are the defaults of the DFT code.", "The remaining notes are on the crystal's structure and ground state.", "Learned potentials relaxed some other structures of this formula and put them higher, and DFT didn't calculate them, so one may still be lower."]}, "run_times": {"this_property": ["r²SCAN single point (8 atoms, 490 k-points, spin-polarised): 49 s on 8 vCPUs (Intel Xeon).", "NumPy and SciPy, dipolar sum over the spin density: 6 s on 8 vCPUs (Intel Xeon).", "r²SCAN single point with force-theorem magnetic anisotropy, continued from the converged state, 2 runs (8 atoms, 490 k-points, spin-polarised): 7.7 min (3,920-point k-mesh for the non-self-consistent bands) and 17 min (13,230-point k-mesh for the non-self-consistent bands) on 8 vCPUs (Intel Xeon).", "Together these used 3.4 vCPU-hours."]}}